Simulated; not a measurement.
{"property": "wetting of a surface by a metal: the energies of its first pseudomorphic layers", "metal": "Re", "substrate": "Ag(110)", "series": ["Whole layers on Ag(110), by the metal", "Whole layers of Re, by the substrate"], "slab": "The slab was cut from the bulk crystal, and its lowest 3 atoms are held. Its cell has 11 atoms.", "method": "Plane-wave PAW DFT, with a dipole correction, a 17×12 k-mesh shifted off Γ and 0.15 eV of Gaussian smearing, from which the energies are extrapolated to none. r²SCAN+rVV10 (cutoff 450 eV) chose the structures. PBEsol (420 eV), rev-vdW-DF2 (420 eV) and RPBE (420 eV) relaxed those again wherever they give a value, with no wider search. Each of these has its own lattice constant. In the DFT code each final energy had a search for lower electronic states with collinear spins, which doesn't try every magnetic order. There is no spin–orbit, zero-point or thermal term, and no vibrations were calculated. The free atom is in each method's lowest state, which needn't be the real atom's.", "search": "Each layer has one atom in the face's smallest cell. It was relaxed from each deep hollow of the best stack so far. The stacks of two and three were also built whole on the clean slab, with each layer in either of its two deepest places, and relaxed. Each method then relaxed the best again from a shifted start with no symmetry, while the other places may be saddles. The buried layer began as the first, with its atom and the substrate's top one swapped. The face's smallest cell allows nothing with a longer period, such as a slightly denser or looser layer, a dislocation, a ripple, or an alloy or antiferromagnetic order within a layer, any of which could lie lower. The clean face is unreconstructed too, which favours wetting where the real one reconstructs.", "definitions": "A layer's energy is the best stack's with it less the best without it, for each atom, over the unstrained bulk metal. If the first is negative, a whole layer is lower than large islands on this bare surface, so the metal wets it in equilibrium. If it's positive, this pseudomorphic layer alone doesn't wet.", "known_errors": "This method missed our own mark against measurements. In r²SCAN+rVV10 the first layer's sign gave the observed growth in 29 of 35 pairs, and wrongly said 'wets' in 1 and 'does not wet' in 5, while guessing that metals alone are wetted gets 29. Most of the latter misses are cobalt's. Real growth needn't be in equilibrium, and no nitride or carbide was among those pairs. On twelve of their own faces, metals' layers, which should be zero, were within 0.04 eV of it (about 1% of their cohesive energies). The smallest cell can hold a layer that isn't stable. ", "layers'_energies_over_the_bulk_metal_eV": {"layer 1": {"r²SCAN+rVV10": 3.87, "PBEsol": 3.85, "rev-vdW-DF2": 3.83, "RPBE": 3.92}, "layer 2": {"r²SCAN+rVV10": -0.83, "PBEsol": -0.89, "rev-vdW-DF2": -0.86, "RPBE": -0.72}, "layer 3": {"r²SCAN+rVV10": 0.02, "PBEsol": -0.05, "rev-vdW-DF2": 0.01, "RPBE": 0.07}}, "agreement_on_the_sign": {"layer 1": "all 4 methods agree", "layer 2": "all 4 methods agree", "layer 3": "the methods disagree"}, "first_layer's_change_of_the_surface_energy_J_per_m2": {"r²SCAN+rVV10": 5.27, "PBEsol": 5.3, "rev-vdW-DF2": 5.14, "RPBE": 5.01}, "first_layer's_binding_against_free_atoms_eV": {"r²SCAN+rVV10": 4.09, "PBEsol": 4.94, "rev-vdW-DF2": 4.26, "RPBE": 3.12}, "first_layer_buried_under_the_substrate's_top_layer_over_lying_on_it_eV": {"r²SCAN+rVV10": -0.83, "PBEsol": -0.99, "rev-vdW-DF2": -0.91, "RPBE": -0.82}, "free_atom's_unpaired_electrons": {"r²SCAN+rVV10": 5.0, "PBEsol": 5.0, "rev-vdW-DF2": 5.0, "RPBE": 5.0}, "bulk_metal_cohesive_energy_eV": {"r²SCAN+rVV10": 7.96, "PBEsol": 8.79, "rev-vdW-DF2": 8.08, "RPBE": 7.04}, "in_r²SCAN+rVV10": {"surface_cell_ang": [[2.883, 0.0], [0.0, 4.077]], "bulk_metal": "hcp, with a = 2.752 Å and c = 4.453 Å", "principal_strains_of_the_layers_percent": {"against fcc (110) at the same volume per atom": [5.1, 5.1]}, "clean_slab": {"work_function_eV": 4.12}, "with 1 layer": {"neighbours_beneath_from_the_first_layer_up": ["4 Ag at 2.78 Å and 1 Ag at 2.80 Å, and straight above Ag at a depth of 2.80 Å"], "bader_charges_from_the_first_layer_up_e": [0.13], "Hirshfeld_moments_from_the_first_layer_up_muB": [2.31], "top_layer's_d_band_centre_within_-10_to_8_eV_of_the_Fermi_level_eV": -0.55, "work_function_eV": 4.71, "atoms_ang": ["Ag 0.000 0.000 2.000", "Ag 1.441 2.038 3.441", "Ag 0.000 0.000 4.883", "Ag 1.441 2.038 6.328", "Ag 0.000 0.000 7.774", "Ag 1.441 2.038 9.215", "Ag 0.000 0.000 10.664", "Ag 1.441 2.038 12.105", "Ag 0.000 0.000 13.560", "Ag 1.441 2.038 14.975", "Ag 0.000 0.000 16.540", "Re 1.441 2.038 17.772"]}, "with 2 layers": {"neighbours_beneath_from_the_first_layer_up": ["2 Ag at 2.98 Å, 1 Ag at 3.02 Å and 2 Ag at 3.03 Å, and straight above Ag at a depth of 3.02 Å", "2 Re at 2.46 Å and 1 Ag at 2.72 Å"], "bader_charges_from_the_first_layer_up_e": [0.02, 0.02], "Hirshfeld_moments_from_the_first_layer_up_muB": [0.01, 0.57], "top_layer's_d_band_centre_within_-10_to_8_eV_of_the_Fermi_level_eV": -0.74, "work_function_eV": 4.89, "atoms_ang": ["Ag 0.000 0.000 2.000", "Ag 1.441 2.038 3.441", "Ag 0.000 0.000 4.883", "Ag 1.443 2.038 6.326", "Ag 0.004 0.000 7.768", "Ag 1.447 2.038 9.211", "Ag 0.008 0.000 10.648", "Ag 1.452 2.038 12.100", "Ag 0.012 0.000 13.520", "Ag 1.460 2.038 15.008", "Ag 0.017 0.000 16.349", "Re 1.405 2.039 18.027", "Re 3.355 4.077 19.029"]}, "with 3 layers": {"neighbours_beneath_from_the_first_layer_up": ["2 Ag at 2.92 Å, 2 Ag at 2.94 Å and 1 Ag at 2.95 Å, and straight above Ag at a depth of 2.95 Å", "2 Re at 2.71 Å, 1 Ag at 2.84 Å and 2 Re at 2.93 Å", "1 Re at 2.33 Å and 2 Re at 2.61 Å, and straight above Re at a depth of 2.33 Å"], "bader_charges_from_the_first_layer_up_e": [0.15, 0.05, -0.06], "Hirshfeld_moments_from_the_first_layer_up_muB": [0.0, 0.0, 0.0], "top_layer's_d_band_centre_within_-10_to_8_eV_of_the_Fermi_level_eV": -0.97, "work_function_eV": 4.42, "atoms_ang": ["Ag 0.000 0.000 2.000", "Ag 1.441 2.038 3.441", "Ag 0.000 0.000 4.883", "Ag 1.442 2.038 6.325", "Ag 0.001 0.000 7.776", "Ag 1.442 2.038 9.212", "Ag 0.001 0.000 10.664", "Ag 1.444 2.038 12.100", "Ag 0.003 0.000 13.552", "Ag 1.448 2.038 14.994", "Ag 0.008 0.000 16.405", "Re 1.429 2.038 17.946", "Re 3.084 4.077 19.242", "Re 1.452 6.116 20.275"]}, "with the buried layer": {"top_atoms_ang": ["Ag 0.000 0.000 13.558", "Ag 1.441 2.038 14.986", "Re 0.000 0.000 16.436", "Ag 1.441 2.038 17.753"]}}, "run_times": ["r²SCAN+rVV10 relaxation of a bulk metal in the DFT code, 2 runs (1 to 2 atoms): 8 to 15 s each on 8 vCPUs (AMD EPYC).", "r²SCAN+rVV10 relaxation of a clean slab (11 atoms): 136 s on 16 vCPUs (AMD EPYC).", "r²SCAN+rVV10 relaxation of whole layers, with the search for lower states, in the DFT code, 22 runs (12 to 14 atoms): 339 to 2,549 s each on 8 vCPUs (AMD EPYC, AMD EPYC 9755, Intel Xeon).", "r²SCAN+rVV10 relaxation of whole layers from a shifted start, with no symmetry, in the DFT code, 4 runs (12 to 14 atoms): 207 to 583 s each on 8 vCPUs (AMD EPYC).", "PBEsol relaxation of a bulk metal in the DFT code, 2 runs (1 to 2 atoms): 8 to 9 s each on 8 vCPUs (AMD EPYC).", "PBEsol relaxation of a clean slab (11 atoms): 12 s on 16 vCPUs (AMD EPYC).", "PBEsol relaxation of whole layers, with the search for lower states, in the DFT code, 4 runs (12 to 14 atoms): 120 to 255 s each on 8 vCPUs (AMD EPYC).", "PBEsol relaxation of whole layers from a shifted start, with no symmetry, in the DFT code, 4 runs (12 to 14 atoms): 113 to 315 s each on 8 vCPUs (AMD EPYC).", "rev-vdW-DF2 relaxation of a bulk metal in the DFT code, 2 runs (1 to 2 atoms): 6 to 11 s each on 8 vCPUs (AMD EPYC).", "rev-vdW-DF2 relaxation of a clean slab (11 atoms): 14 s on 16 vCPUs (AMD EPYC).", "rev-vdW-DF2 relaxation of whole layers, with the search for lower states, in the DFT code, 4 runs (12 to 14 atoms): 179 to 408 s each on 8 vCPUs (AMD EPYC).", "rev-vdW-DF2 relaxation of whole layers from a shifted start, with no symmetry, in the DFT code, 4 runs (12 to 14 atoms): 108 to 208 s each on 8 vCPUs (AMD EPYC).", "RPBE relaxation of a bulk metal in the DFT code, 2 runs (1 to 2 atoms): 8 s each on 8 vCPUs (AMD EPYC).", "RPBE relaxation of a clean slab (11 atoms): 14 s on 16 vCPUs (AMD EPYC).", "RPBE relaxation of whole layers, with the search for lower states, in the DFT code, 4 runs (12 to 14 atoms): 136 to 649 s each on 8 vCPUs (AMD EPYC).", "RPBE relaxation of whole layers from a shifted start, with no symmetry, in the DFT code, 4 runs (12 to 14 atoms): 103 to 221 s each on 8 vCPUs (AMD EPYC).", "r²SCAN+rVV10 single point of a clean slab, with the search for lower states, in the DFT code (11 atoms): 84 s on 16 vCPUs (AMD EPYC).", "r²SCAN+rVV10 states of a free atom in the DFT code (1 atoms): 34 s on 8 vCPUs (AMD EPYC).", "PBEsol single point of a clean slab, with the search for lower states, in the DFT code (11 atoms): 49 s on 16 vCPUs (AMD EPYC).", "PBEsol states of a free atom in the DFT code (1 atoms): 11 s on 8 vCPUs (AMD EPYC).", "rev-vdW-DF2 single point of a clean slab, with the search for lower states, in the DFT code (11 atoms): 51 s on 16 vCPUs (AMD EPYC).", "rev-vdW-DF2 states of a free atom in the DFT code (1 atoms): 17 s on 8 vCPUs (AMD EPYC).", "RPBE single point of a clean slab, with the search for lower states, in the DFT code (11 atoms): 44 s on 16 vCPUs (AMD EPYC).", "RPBE states of a free atom in the DFT code (1 atoms): 10 s on 8 vCPUs (AMD EPYC)."]}